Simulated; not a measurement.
{"material": "F-43m InSb(100) on I4₁/a HfGeO₄(001)", "family": "junctions of semiconductors and insulators", "design": {"substrate": "HfGeO4", "film": "InSb", "fit": 1}, "method": "One abrupt interface between two stoichiometric slabs in vacuum, at 0 K, with the film strained to the substrate. Indices are on the axes of each space group's standard setting. Each crystal was relaxed beforehand in r²SCAN+rVV10 in VASP. The learned potential PET-MAD ranked its faces and endings, and with D3 chose the arrangement, and but for magnetic metals and some other magnets set the film's thinning and inner displacements and each slab's far face, which DFT holds as they are. r²SCAN+rVV10 in our DFT code (PAW, 480 eV, dipole correction) relaxed up to 6 Å on each side of the interface, and the same atoms of each slab alone, for up to three pairs of endings. The values are those of the pair with the highest work of separation less the cost of its two cuts, which is the potential's less what the bare slabs gain in DFT. Band edges are those of the unstrained bulk crystals in HSE06, plus any spin–orbit shift from r²SCAN in VASP, lined up by the atoms' potentials in each slab's middle, and followed to the interface along any field there.", "check_against_measurements": {"summary": "The valence offsets were compared with published measurements on 103 pairs, whatever face was measured, and the conduction offsets on 40, many of them derived from measured gaps. They were 0.91 and 0.93 eV off (root mean square). Half of the valence offsets were within 0.38 eV, but 19 missed by over 1 eV, and the worst by 3.9 eV. Sorted afterwards, those with a face that is said to be made neutral by a partly filled plane, or with a warning of a field, did no better than predicting no change, and those with a gap of over 6 eV were about 1.2 eV off. The work and the dipole are unchecked. About a fifth of the library was added after this comparison: most of its magnets, ordered alloys and semimetals, every crystal of over 24 atoms, and those with Pr, Nd or a noble gas.", "properties": {"valence offset": {"bar": "missed, with a mean error in a change of 0.92 eV, against a bar of 0.35 and 1.76 for predicting no change", "least_change_taken_as_resolved": "0.95 eV"}, "conduction offset": {"bar": "missed, with a mean error in a change of 0.70 eV, against a bar of 0.35 and 1.42 for predicting no change", "least_change_taken_as_resolved": "0.95 eV"}}}, "known_limit": "Our DFT code often warns that a k-mesh, which is shifted off Γ, lacks the crystal's symmetry. For 107 bulk crystals with that warning, the HSE06 gaps were within 0.1 eV of VASP's. Its effect on the slabs is untested.", "warnings": ["Nothing tests how far the two crystals would react in time, or whether this interface could be grown. Other faces, endings or oxygen contents can give very different values."], "caution": "Some of these results are doubtful; see the notes after them.", "substrate": {"formula": "HfGeO4", "space_group": "I4_1/a", "lattice_lengths_A": [4.846, 4.846, 10.453], "face": "(001)", "cells_in_the_ending": 1, "outer_planes_before_relaxing": "O₂, HfGe at 0.9 Å, O₂ at 1.7 Å, O₂ at 2.6 Å", "on_the_relaxed_bare_face": "each element's outermost atom lies at a depth of 0.0 Å for O, 0.7 Å for Ge and 1.0 Å for Hf", "hse06_gap_eV": 6.24, "r2scan_rvv10_gap_without_spin_orbit_coupling_eV": 5.04, "spin_orbit_coupling_included": true, "bare_ionisation_energy_eV": 8.93, "bare_electron_affinity_eV": 2.69}, "film": {"formula": "InSb", "space_group": "F-43m", "lattice_lengths_A": [6.528, 6.528, 6.528], "face": "(100)", "cells_in_the_ending": 2, "outer_planes_before_relaxing": "In, Sb₂ at 1.6 Å", "on_the_relaxed_bare_face": "each element's outermost atom lies at a depth of 0.0 Å for In and 0.0 Å for Sb", "note": "The lattice lengths are the unstrained crystal's, and the bare levels the strained film's.", "hse06_gap_eV": 0.09, "r2scan_rvv10_gap_without_spin_orbit_coupling_eV": 0.09, "spin_orbit_coupling_included": true, "bare_ionisation_energy_eV": 4.56, "bare_electron_affinity_eV": 4.47}, "fit": "2 cells of InSb(100) on 2 of HfGeO₄(001), with [001] along [110], in 47.0 Å² and 112 atoms; the film is strained by +5.0% and +5.0% in the plane and −5.9% along its normal", "values": {"valence_offset_eV": 4.36, "conduction_offset_eV": -1.79, "work_of_separation_J_per_m2": 0.55, "shortest_distance_across_A": 2.32, "interface_dipole_eV": -0.01, "alignment": "straddling (type I), with the lower conduction edge in InSb and the higher valence edge in InSb"}, "standard_errors": {}, "definitions": {"valence_offset_eV": "The film's valence edge less the substrate's.", "conduction_offset_eV": "The film's conduction edge less the substrate's.", "work_of_separation_J_per_m2": "The energy to part the interface into two relaxed slabs, with the film still strained.", "shortest_distance_across_A": "The shortest distance between an atom of the substrate and one of the film.", "interface_dipole_eV": "How far joining raises the film's levels against the substrate's, from where a common vacuum level puts them."}, "search": ["the learned potential PET-MAD, with D3's dispersion, relaxed 32 placings of 2 pairs of endings, and has a work of separation of 0.59 J/m² for this one", "HfGeO₄ ends, before relaxing and in one cell of its face, in O₂, HfGe at 0.9 Å, O₂ at 1.7 Å, O₂ at 2.6 Å", "InSb(100) is made neutral by a partly filled outer plane, and ends, before relaxing and in 2 cells of its face, in In, Sb₂ at 1.6 Å"], "other_endings": ["in the same DFT with InSb ending in Sb, In₂ at 1.6 Å, which ranks 0.44 J/m² behind: valence offset +4.31 eV, conduction offset −1.84 eV, dipole +0.54 eV and work of separation 0.36 J/m², with a bare ionisation energy of 5.17 eV for InSb and Sb–O nearest across (its joined cell's furthest atom, of Sb, moved 2.09 Å; less sure, for a rearranged joined cell)"], "bonding": "shortest distance across 2.32 Å (In–O, the film's atom first); contacts within 1.17 times their covalent radii and 0.7 Å of both atoms' shortest: In–O 4.3 per nm² at 2.32 Å, Sb–Hf 4.3 per nm² at 3.25 Å", "structure": {"cell_A": [[4.846, 4.846, 0.0], [-4.846, 4.846, 0.0], [0.0, 0.0, 51.84]], "symbols": "O O Hf Ge O O O O Hf Ge O O O O Hf Ge O O O O Hf Ge O O O O Hf Ge O O O O Hf Ge O O O O Hf Ge O O O O Hf Ge O O O O Hf Ge O O O O Hf Ge O O O O Hf Ge O O O O Hf Ge O O O O Hf Ge O O O O Hf Ge O O In Sb Sb In In Sb Sb In In Sb Sb In In Sb Sb In In Sb Sb In In Sb Sb In In Sb Sb In", "substrate_atoms": 84, "positions_from_the_learned_potential_A": [[-1.05, 8.45, 6.73], [1.05, 1.24, 6.73], [-2.42, 7.27, 7.71], [0.0, 9.69, 7.45], [-1.24, 5.72, 8.4], [1.24, 3.97, 8.4], [1.32, 1.58, 9.42], [-1.32, 8.11, 9.42], [-2.42, 4.84, 10.23], [-0.0, 2.42, 10.24], [0.84, 3.73, 11.09], [-0.84, 5.96, 11.09], [-3.26, 5.97, 12.0], [3.26, 3.72, 12.0], [0.0, 0.0, 12.87], [-2.42, 7.27, 12.87], [1.12, 3.26, 13.73], [-1.12, 6.43, 13.73], [3.72, 4.01, 14.62], [-3.72, 5.68, 14.62], [-0.0, 2.42, 15.48], [-2.42, 4.85, 15.48], [-1.58, 6.15, 16.34], [1.58, 3.54, 16.34], [-0.84, 8.39, 17.23], [0.84, 1.3, 17.23], [-2.42, 7.27, 18.09], [0.0, 0.0, 18.09], [-1.29, 5.69, 18.97], [1.29, 4.01, 18.97], [1.31, 1.58, 19.87], [-1.32, 8.11, 19.88], [-2.42, 4.85, 20.7], [-0.0, 2.42, 20.72], [0.86, 3.72, 21.58], [-0.84, 5.98, 21.56], [-3.31, 5.96, 22.51], [3.27, 3.73, 22.58], [0.01, 9.66, 23.29], [-2.42, 7.24, 23.38], [1.17, 3.28, 24.25], [-1.2, 6.28, 24.18], [-1.05, 3.6, 6.73], [1.05, 6.09, 6.73], [2.42, 7.27, 7.71], [0.0, 4.84, 7.45], [3.6, 5.72, 8.4], [-3.6, 3.97, 8.4], [1.32, 6.42, 9.42], [-1.32, 3.27, 9.42], [2.42, 4.84, 10.23], [-0.0, 7.27, 10.24], [0.84, 8.58, 11.09], [-0.84, 1.12, 11.09], [1.58, 5.97, 12.0], [-1.58, 3.72, 12.0], [0.0, 4.85, 12.87], [-2.42, 2.42, 12.87], [1.12, 8.11, 13.73], [-1.12, 1.58, 13.73], [-1.12, 4.01, 14.62], [1.12, 5.68, 14.62], [0.0, 7.27, 15.48], [2.42, 4.85, 15.48], [3.26, 6.15, 16.34], [-3.26, 3.54, 16.34], [-0.84, 3.54, 17.23], [0.84, 6.15, 17.23], [2.42, 7.27, 18.09], [0.0, 4.85, 18.09], [3.55, 5.68, 18.97], [-3.56, 4.0, 18.97], [1.32, 6.43, 19.88], [-1.31, 3.26, 19.87], [2.42, 4.84, 20.71], [0.0, 7.27, 20.69], [0.83, 8.56, 21.56], [-0.86, 1.13, 21.58], [1.57, 5.96, 22.58], [-1.54, 3.73, 22.51], [-0.02, 4.88, 23.29], [-2.43, 2.46, 23.38], [1.21, 8.27, 24.18], [-1.17, 1.57, 24.25], [2.41, 4.81, 44.97], [-4.58, 4.82, 45.1], [-0.29, 4.82, 45.11], [-0.02, 7.24, 43.49], [-0.02, 2.4, 43.49], [2.4, 7.23, 41.93], [2.4, 2.41, 41.93], [2.4, 4.82, 40.4], [-2.45, 4.82, 40.4], [-0.02, 9.66, 38.87], [-0.02, 4.82, 38.87], [-0.02, 7.24, 37.33], [-0.02, 2.39, 37.33], [2.4, 7.24, 35.8], [-2.45, 7.24, 35.8], [2.4, 4.82, 34.26], [-2.45, 4.82, 34.26], [-0.02, 9.66, 32.73], [-0.02, 4.82, 32.73], [-0.02, 7.24, 31.19], [-0.02, 2.39, 31.19], [2.41, 7.24, 29.7], [2.39, 2.4, 29.69], [2.4, 4.83, 28.12], [-2.45, 4.82, 28.15], [0.0, 9.39, 26.59], [-0.05, 5.12, 26.59], [-0.01, 2.41, 26.02]], "relaxed_positions_A": [[-1.05, 8.45, 6.73], [1.05, 1.24, 6.73], [-2.42, 7.27, 7.71], [0.0, 9.69, 7.45], [-1.24, 5.72, 8.4], [1.24, 3.97, 8.4], [1.32, 1.58, 9.42], [-1.32, 8.11, 9.42], [-2.42, 4.84, 10.23], [-0.0, 2.42, 10.24], [0.84, 3.73, 11.09], [-0.84, 5.96, 11.09], [-3.26, 5.97, 12.0], [3.26, 3.72, 12.0], [0.0, 0.0, 12.87], [-2.42, 7.27, 12.87], [1.12, 3.26, 13.73], [-1.12, 6.43, 13.73], [3.72, 4.01, 14.62], [-3.72, 5.68, 14.62], [0.0, 2.42, 15.48], [-2.42, 4.85, 15.48], [-1.58, 6.15, 16.34], [1.58, 3.54, 16.34], [-0.84, 8.39, 17.23], [0.84, 1.3, 17.23], [-2.42, 7.27, 18.09], [0.0, 0.0, 18.09], [-1.3, 5.69, 18.95], [1.3, 4.01, 18.95], [1.3, 1.58, 19.86], [-1.31, 8.11, 19.86], [-2.42, 4.85, 20.72], [-0.0, 2.42, 20.73], [0.87, 3.71, 21.57], [-0.85, 5.98, 21.55], [-3.33, 5.96, 22.5], [3.29, 3.73, 22.55], [0.01, 9.65, 23.32], [-2.43, 7.24, 23.36], [1.17, 3.29, 24.23], [-1.23, 6.29, 24.16], [-1.05, 3.6, 6.73], [1.05, 6.09, 6.73], [2.42, 7.27, 7.71], [0.0, 4.84, 7.45], [3.6, 5.72, 8.4], [-3.6, 3.97, 8.4], [1.32, 6.42, 9.42], [-1.32, 3.27, 9.42], [2.42, 4.84, 10.23], [-0.0, 7.27, 10.24], [0.84, 8.58, 11.09], [-0.84, 1.12, 11.09], [1.58, 5.97, 12.0], [-1.58, 3.72, 12.0], [0.0, 4.85, 12.87], [-2.42, 2.42, 12.87], [1.12, 8.11, 13.73], [-1.12, 1.58, 13.73], [-1.12, 4.01, 14.62], [1.12, 5.68, 14.62], [0.0, 7.27, 15.48], [2.42, 4.85, 15.48], [3.26, 6.15, 16.34], [-3.26, 3.54, 16.34], [-0.84, 3.54, 17.23], [0.84, 6.15, 17.23], [2.42, 7.27, 18.09], [0.0, 4.85, 18.09], [3.55, 5.68, 18.95], [-3.55, 4.0, 18.95], [1.31, 6.42, 19.86], [-1.3, 3.27, 19.86], [2.42, 4.84, 20.72], [-0.0, 7.27, 20.69], [0.84, 8.56, 21.55], [-0.87, 1.13, 21.57], [1.56, 5.96, 22.55], [-1.52, 3.73, 22.5], [-0.01, 4.88, 23.32], [-2.42, 2.45, 23.36], [1.23, 8.25, 24.16], [-1.17, 1.56, 24.23], [2.42, 4.83, 44.96], [-4.57, 4.84, 45.09], [-0.28, 4.84, 45.1], [-0.01, 7.25, 43.48], [-0.01, 2.42, 43.48], [2.42, 7.25, 41.92], [2.42, 2.43, 41.92], [2.41, 4.84, 40.39], [-2.43, 4.84, 40.39], [-0.01, 9.68, 38.86], [-0.01, 4.84, 38.86], [-0.01, 7.26, 37.32], [-0.01, 2.41, 37.32], [2.41, 7.26, 35.79], [-2.43, 7.26, 35.79], [2.41, 4.84, 34.25], [-2.43, 4.84, 34.25], [-0.01, 9.68, 32.72], [-0.01, 4.84, 32.72], [-0.01, 7.26, 31.18], [-0.01, 2.41, 31.18], [2.42, 7.26, 29.67], [2.4, 2.41, 29.67], [2.41, 4.84, 28.13], [-2.43, 4.83, 28.13], [-0.01, 9.42, 26.56], [-0.01, 5.1, 26.57], [-0.0, 2.42, 26.03]], "largest_force_eV_per_A": 0.069}, "notes_on_the_results": {"warnings": ["InSb's bare levels, and so the dipole, are those of its partly filled plane, and may be far from a real surface's. So may the line-up, where the crystals hardly bond.", "r²SCAN inverts InSb's bands, at least with spin–orbit coupling, so its shifts are those of its p and s levels at Γ, which were told apart once beforehand. Its edges are less sure for that.", "Alone, the slab of InSb has rearranged, moving an atom of In by 1.4 Å, much as in the joined cell. Its bare levels are that slab's, and the work is measured against it."]}, "run_times": ["structure search with the learned potential PET-MAD and D3 (112 atoms): 232 s on 16 vCPUs (Intel Xeon).", "r²SCAN+rVV10 potentials and edges of a bulk crystal in our DFT code, 2 runs (2 to 12 atoms): 5 to 6 s each on 16 vCPUs (AMD EPYC).", "HSE06 band edges of a bulk crystal in our DFT code, 2 runs (2 to 12 atoms): 6 to 11 s each on 16 vCPUs (AMD EPYC).", "r²SCAN+rVV10 relaxation of a slab in our DFT code, 5 runs (28 to 112 atoms): 26 to 389 s each on 16 vCPUs (AMD EPYC).", "r²SCAN+rVV10 single point of a slab in our DFT code, 5 runs (28 to 112 atoms): 27 to 231 s each on 16 vCPUs (AMD EPYC)."]}